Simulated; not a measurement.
{"material": "P4/mmm TiAlN₂(001) [rock salt (100)] on Ia-3d Y₃Al₅O₁₂(110)", "family": "metals on semiconductors and insulators", "design": {"substrate": "Y3Al5O12", "film": "TiAlN2", "fit": 1}, "method": "One abrupt interface between two stoichiometric slabs in vacuum, at 0 K, with the film strained to the substrate. Indices are on the axes of each space group's standard setting. Each crystal was relaxed beforehand in r²SCAN+rVV10 in VASP. The learned potential PET-MAD ranked its faces and endings, and with D3 chose the arrangement, and but for magnetic metals and some other magnets set the film's thinning and inner displacements and each slab's far face, which DFT holds as they are. r²SCAN+rVV10 in our DFT code (PAW, 480 eV, dipole correction) relaxed up to 6 Å on each side of the interface, and the same atoms of each slab alone, for up to three pairs of endings. The values are those of the pair with the highest work of separation less the cost of its two cuts, which is the potential's less what the bare slabs gain in DFT. That pair's bare substrate is then looked up in a table, made once beforehand, of the slabs that this library's calculations relaxed for the same cut of that face. The lowest in the same cell and on the same k-mesh is taken, unless one on another mesh, or in a smaller cell that tiles this one, is clearly lower. Any with more paired anions is passed over. The table's slab is run as it stands, in this cell and on this k-mesh, and here it's 0.26 J/m² lower than the search's own. So the work of separation, the substrate's bare levels and the dipole are that slab's. The bare film is the search's own, and may not be its lowest. The field that carries the joined cell's band edges to the interface is still fitted with the search's own slab. Band edges are those of the unstrained bulk crystals in HSE06, plus any spin–orbit shift, lined up by the atoms' potentials in each slab's middle, and followed to the interface along any field there. The spin–orbit shifts of Y₃Al₅O₁₂ are from r²SCAN in VASP.", "check_against_measurements": {"summary": "The barriers were compared with published measurements on 249 pairs, whatever face was measured and with a pair's two barriers related by its measured gap, and were 0.45 eV off for electrons and 0.53 for holes (root mean square), with the largest misses on wide gaps. Their differences between two substrates under one metal beat predicting none, though for electrons only narrowly without the gaps of over 5 eV, but those between two metals on one substrate didn't: they were 0.44 eV off against 0.38, though 70% of those measured at 0.2 eV or more had the right sign. The works were compared with those of 62 pairs, mostly from liquid drops on ceramics or glass and then raised by 28% (the median by which the solid metals' calculated surface energies exceed their liquids' measured surface tensions), and were 0.76 J/m² too high on average, most of all on nitrides, SiC and diamond, and their differences were worse than predicting none (1.04 against 0.54 J/m²). The dipole is unchecked. Where two metals' barriers were calculated to differ by 0.65 eV or more, the measured difference was typically a third of that, so a ranking of metals is the calculation's, and may not hold in real contacts. The 25 electron barriers that were calculated at 0.6 eV or less, with 1.5 eV or more for holes, were 0.5 eV too low on average. About a fifth of the library was added after this comparison: most of its magnets, ordered alloys and semimetals, every crystal of over 24 atoms, and those with Pr, Nd or a noble gas. Eleven electron barriers with those metals, seven of them Cr's, were then 0.77 eV off, or 0.43 without Cr on BN, which was 2.2 eV too low. Three more were stopped unfinished.", "properties": {"electron barrier": {"bar": "missed, with an error in a change of substrate of 0.63 eV, against a bar of 0.40 and 1.31 for predicting no change", "least_change_taken_as_resolved": "0.65 eV"}, "hole barrier": {"bar": "missed, with an error in a change of substrate of 0.80 eV, against a bar of 0.40 and 1.71 for predicting no change", "least_change_taken_as_resolved": "0.8 eV"}}, "failed": {"a barrier's change between two metals on one substrate": "an error of 0.44 eV, against a bar of 0.40 and 0.38 for predicting no change", "work of separation": "an error in a change of 1.04 J/m², against a bar of 0.45 and 0.54 for predicting no change"}}, "known_limit": "Against measurements of liquid metals on crystals with a gap, this method's works of separation did worse than predicting no change. They are those of ideal, clean faces, and can be many times the measured ones, above all on diamond, SiC and nitrides.", "warnings": ["Under this face, TiAlN₂'s ordered cell has planes with unlike shares of Al and Ti, where a random alloy's are alike. So its bare levels and the values belong to this ordering and ending, and needn't be the alloy's.", "Only those faces of Y₃Al₅O₁₂ that have small cells were tried, so it may have one of lower energy.", "TiAlN₂ is a small ordered cell, which stands for a crystal whose mixed atoms are usually disordered.", "Nothing tests how far the two crystals would react in time, or whether this interface could be grown. Other faces, endings or oxygen contents can give very different values."], "caution": "Some of these results are doubtful; see the notes after them.", "substrate": {"formula": "Y3Al5O12", "space_group": "Ia-3d", "lattice_lengths_A": [11.98, 11.98, 11.98], "face": "(110)", "cells_in_the_ending": 1, "outer_planes_before_relaxing": "O, YAl at 0.4 Å, O₃ at 1.0 Å, Y₂Al₂O₄ at 1.6 Å (the cut goes through a plane of O₄, and leaves it partly filled, with O)", "on_the_relaxed_bare_face": "each element's outermost atom lies at a depth of 0.0 Å for O, 0.6 Å for Y and 0.7 Å for Al", "hse06_gap_eV": 6.25, "r2scan_rvv10_gap_without_spin_orbit_coupling_eV": 5.06, "spin_orbit_coupling_included": true, "bare_ionisation_energy_eV": 7.45, "bare_electron_affinity_eV": 1.2}, "film": {"formula": "TiAlN2", "space_group": "P4/mmm", "lattice_lengths_A": [2.923, 2.923, 4.207], "face": "(001)", "cells_in_the_ending": 1, "outer_planes_before_relaxing": "AlN, TiN at 2.1 Å", "on_the_relaxed_bare_face": "each element's outermost atom lies at a depth of 0.0 Å for N, 0.1 Å for Al and 2.2 Å for Ti", "note": "The lattice lengths are the unstrained crystal's, and the bare levels the strained film's.", "bare_work_function_eV": 2.57}, "fit": "12 cells of TiAlN₂(001) on 1 of Y₃Al₅O₁₂(110), with [2-30] along [1-1-1], in 101.5 Å² and 344 atoms; the film is strained by +2.5% and −3.4% in the plane and +0.5% along its normal", "values": {"electron_barrier_eV": 0.93, "hole_barrier_eV": 5.32, "work_of_separation_J_per_m2": 1.84, "shortest_distance_across_A": 1.78, "interface_dipole_eV": 0.45}, "standard_errors": {}, "definitions": {"electron_barrier_eV": "The substrate's conduction edge less the Fermi level.", "hole_barrier_eV": "The Fermi level less the substrate's valence edge.", "work_of_separation_J_per_m2": "The energy to part the interface into two relaxed slabs, with the film still strained.", "shortest_distance_across_A": "The shortest distance between an atom of the substrate and one of the film.", "interface_dipole_eV": "How far joining raises the film's levels against the substrate's, from where a common vacuum level puts them."}, "search": ["the learned potential PET-MAD, with D3's dispersion, relaxed 32 placings of 2 pairs of endings, and has a work of separation of 2.14 J/m² for this one, against its own bare slabs", "Y₃Al₅O₁₂ ends, before relaxing and in one cell of its face, in O, YAl at 0.4 Å, O₃ at 1.0 Å, Y₂Al₂O₄ at 1.6 Å (the cut goes through a plane of O₄, and leaves it partly filled, with O)", "TiAlN₂ ends, before relaxing and in one cell of its face, in AlN, TiN at 2.1 Å", "TiAlN₂'s indices are on its ordered cell's axes, and its (001) is the (100) face of its parent rock salt"], "other_endings": ["with TiAlN₂ ending in TiN, AlN at 2.1 Å, the search's own cells rank 0.35 J/m² behind in the same DFT, and that pair was taken no further"], "bonding": "shortest distance across 1.78 Å (Al–O, the film's atom first); contacts within 1.17 times their covalent radii and 0.7 Å of both atoms' shortest: Al–O 6.9 per nm² at 1.78–2.00 Å, N–Al 2.0 per nm² at 1.84–1.89 Å, N–Y 2.0 per nm² at 2.32–2.37 Å, Al–Al 1.0 per nm² at 2.49 Å, Al–Y 2.0 per nm² at 2.83–3.16 Å", "structure": {"cell_A": [[10.375, 0.0, 0.0], [-3.458, 9.782, 0.0], [0.0, 0.0, 48.0]], "symbols": "O Y Al O O O Y Y Al Al O O O O O O O O Al Al Al Al O O O O O O O O Y Y Al Al O O O O Y Y Al Al O O O O Y Y Al Al O O O O O O O O Al Al Al Al O O O O O O O O Y Y Al Al O O O O Y Y Al Al O O O O Y Y Al Al O O O O O O O O Al Al Al Al O O O O O O O O Y Y Al Al O O O O Y Y Al Al O O O O Y Y Al Al O O O O O O O O Al Al Al Al O O O O O O O O Y Y Al Al O O O O Y Y Al Al O O O O Y Y Al Al O O O O O O O O Al Al Al Al O O O O O O O O Y Y Al Al O O O Y Al O Ti N Al N Ti N Al N Ti N Al N Ti N Al N Ti N Al N Ti N Al N Ti N Al N Ti N Al N Ti N Al N Ti N Al N Ti N Al N Ti N Al N Ti N Al N Ti N Al N Ti N Al N Ti N Al N Ti N Al N Ti N Al N Ti N Al N Ti N Al N Ti N Al N Ti N Al N Ti N Al N Ti N Al N Ti N Al N Ti N Al N Ti N Al N Ti N Al N Ti N Al N Ti N Al N Ti N Al N Ti N Al N Ti N Al N Ti N Al N Ti N Al N Ti N Al N", "substrate_atoms": 200, "positions_from_the_learned_potential_A": [[2.89, 2.3, 7.21], [6.27, 4.74, 7.56], [4.39, 2.21, 7.98], [6.03, 1.92, 7.31], [2.37, 5.06, 7.99], [-0.4, 4.88, 7.92], [1.13, 3.18, 8.08], [0.95, 6.58, 8.4], [4.17, 7.96, 8.61], [7.53, 1.71, 8.3], [9.15, 1.07, 8.2], [2.61, 8.51, 8.32], [7.46, 6.0, 8.66], [4.8, 3.78, 8.74], [4.73, 6.34, 8.55], [7.62, 3.45, 8.75], [0.26, 8.62, 9.28], [1.24, 1.22, 9.29], [10.16, 0.24, 9.5], [-1.57, 4.86, 9.34], [3.47, 4.93, 9.42], [1.76, 9.61, 9.54], [6.73, 1.01, 9.76], [5.3, 8.72, 9.67], [2.34, 3.56, 10.1], [-0.52, 6.25, 10.17], [-0.54, 3.62, 10.3], [2.37, 6.26, 10.27], [-2.57, 8.49, 10.36], [4.19, 1.4, 9.77], [6.21, 6.73, 10.4], [6.19, 3.14, 10.56], [2.49, 1.82, 10.33], [-0.86, 7.96, 10.43], [4.67, 4.9, 10.98], [7.5, 4.93, 11.0], [2.14, 9.02, 11.23], [9.82, 0.8, 11.21], [0.88, 4.87, 11.51], [7.76, 0.02, 11.65], [2.6, 7.35, 11.62], [9.49, 2.49, 11.57], [4.29, 7.56, 12.03], [7.8, 2.3, 12.04], [-0.49, 8.42, 12.15], [2.28, 1.38, 12.05], [4.28, 0.58, 12.65], [-2.61, 9.16, 12.57], [7.79, 5.51, 12.63], [4.31, 4.3, 12.59], [5.27, 2.79, 12.62], [6.8, 6.98, 12.65], [0.14, 3.12, 12.85], [1.59, 6.66, 12.85], [-0.89, 5.78, 12.99], [2.62, 4.0, 12.99], [5.65, 9.19, 13.52], [6.45, 0.59, 13.52], [6.92, 2.45, 13.68], [1.73, 2.45, 13.68], [5.19, 7.34, 13.68], [-0.0, 7.34, 13.68], [4.72, 5.48, 13.85], [7.38, 4.3, 13.85], [0.89, 8.89, 14.37], [0.84, 0.89, 14.37], [3.32, 1.77, 14.52], [-1.59, 8.01, 14.52], [8.51, 2.06, 14.68], [3.6, 7.72, 14.68], [-0.86, 4.28, 14.74], [2.59, 5.5, 14.74], [2.59, 9.17, 14.74], [9.51, 0.61, 14.74], [0.47, 6.26, 15.2], [1.26, 3.52, 15.2], [6.08, 7.16, 15.37], [6.02, 2.62, 15.37], [2.59, -0.0, 15.8], [6.05, 4.89, 15.8], [7.78, 7.34, 15.8], [4.32, 2.45, 15.8], [8.18, 5.67, 16.23], [3.92, 4.11, 16.23], [9.21, 0.08, 16.4], [2.9, 9.7, 16.4], [4.32, 7.95, 16.86], [7.78, 1.83, 16.86], [0.86, 3.06, 16.86], [0.86, 6.72, 16.86], [2.57, 6.26, 16.92], [-0.84, 3.52, 16.92], [4.02, 1.28, 17.09], [-2.29, 8.51, 17.09], [1.17, 1.36, 17.23], [0.56, 8.42, 17.23], [7.05, 3.83, 17.75], [5.05, 5.95, 17.75], [3.46, 4.89, 17.92], [5.19, -0.0, 17.92], [0.0, 0.0, 17.92], [-1.73, 4.89, 17.92], [-0.14, 5.95, 18.09], [1.87, 3.83, 18.09], [5.75, 8.42, 18.61], [6.35, 1.36, 18.61], [2.9, 8.51, 18.75], [9.21, 1.28, 18.75], [4.35, 3.52, 18.92], [7.75, 6.26, 18.92], [2.59, 1.83, 18.98], [-0.86, 7.95, 18.98], [6.05, 6.72, 18.98], [6.05, 3.06, 18.98], [-2.29, 9.7, 19.44], [4.02, 0.08, 19.44], [-1.26, 4.11, 19.61], [2.99, 5.67, 19.61], [4.32, 9.78, 20.04], [0.86, 4.89, 20.04], [-0.86, 2.45, 20.04], [2.59, 7.34, 20.04], [0.84, 2.62, 20.47], [0.89, 7.16, 20.47], [6.45, 3.52, 20.63], [5.65, 6.26, 20.63], [7.78, 5.5, 21.1], [4.32, 4.28, 21.1], [4.32, 0.61, 21.1], [-2.59, 9.17, 21.1], [-1.59, 7.72, 21.15], [3.32, 2.06, 21.15], [3.6, 8.01, 21.32], [8.51, 1.77, 21.32], [6.02, 0.89, 21.47], [6.08, 8.89, 21.47], [2.2, 4.3, 21.99], [-0.47, 5.48, 21.99], [-0.0, 7.34, 22.15], [5.19, 7.34, 22.15], [1.73, 2.45, 22.15], [6.92, 2.45, 22.15], [1.26, 0.59, 22.32], [0.47, 9.19, 22.32], [7.82, 4.01, 22.87], [4.29, 5.79, 22.87], [6.78, 6.68, 22.99], [5.32, 3.14, 22.95], [1.6, 6.97, 23.21], [0.12, 2.81, 23.21], [2.61, 9.13, 23.15], [9.51, 0.62, 23.2], [-0.84, 4.29, 23.23], [2.57, 5.51, 23.23], [7.4, 1.38, 23.64], [4.72, 8.4, 23.71], [2.58, 2.27, 23.84], [-0.9, 7.53, 23.84], [6.07, 4.9, 24.22], [-0.9, 9.77, 24.21], [4.27, 2.5, 24.19], [-2.58, 7.33, 24.27], [4.67, 0.82, 24.57], [-2.99, 8.97, 24.78], [2.31, 4.99, 24.9], [-0.53, 4.86, 24.87], [0.9, 3.07, 25.45], [0.89, 6.68, 25.48], [4.34, 7.91, 25.35], [7.8, 1.91, 25.25], [9.44, 1.31, 25.48], [2.65, 8.43, 25.46], [7.44, 6.2, 25.58], [4.67, 3.63, 25.47], [4.69, 6.23, 25.77], [7.46, 3.57, 25.68], [0.15, 8.77, 26.19], [1.58, 0.97, 26.34], [-3.43, 9.77, 26.42], [-1.64, 4.96, 26.41], [3.41, 4.87, 26.47], [5.11, 0.05, 26.1], [6.67, 1.08, 26.33], [5.35, 8.68, 26.64], [2.56, 3.33, 26.91], [-0.7, 6.44, 27.02], [-0.55, 3.62, 27.11], [2.39, 6.14, 27.31], [-2.63, 8.51, 27.71], [4.5, 0.99, 27.55], [6.18, 6.64, 27.39], [5.92, 3.13, 27.27], [2.71, 1.71, 27.54], [-0.86, 8.1, 27.5], [4.63, 4.74, 27.99], [7.58, 4.99, 27.9], [9.61, 0.99, 28.41], [7.58, 0.13, 28.07], [9.21, 2.72, 28.44], [7.4, 2.38, 28.64], [1.96, 7.73, 40.74], [1.67, 9.77, 40.79], [1.67, 9.77, 38.73], [1.96, 7.73, 38.73], [1.96, 7.73, 36.65], [1.67, 9.77, 36.65], [5.16, 0.03, 34.56], [1.94, 7.74, 34.57], [1.91, 7.74, 32.56], [1.68, 9.75, 32.6], [4.61, 0.05, 29.21], [2.6, 8.56, 29.15], [4.26, 6.1, 40.74], [3.97, 8.14, 40.79], [3.98, 8.14, 38.73], [4.27, 6.1, 38.73], [4.27, 6.1, 36.65], [3.98, 8.14, 36.65], [3.99, 8.16, 34.55], [4.27, 6.13, 34.56], [4.15, 6.08, 32.46], [3.96, 8.16, 32.43], [4.04, 8.33, 30.42], [4.18, 6.38, 30.2], [6.57, 4.47, 40.74], [6.28, 6.51, 40.79], [6.28, 6.51, 38.73], [6.57, 4.47, 38.73], [6.57, 4.47, 36.65], [6.28, 6.51, 36.65], [6.27, 6.48, 34.54], [6.55, 4.45, 34.55], [6.52, 4.43, 32.39], [6.24, 6.5, 32.49], [6.18, 6.57, 30.55], [6.32, 4.47, 30.32], [-2.08, 6.91, 40.74], [-2.37, 8.95, 40.79], [-2.36, 8.95, 38.73], [-2.07, 6.92, 38.73], [-2.07, 6.92, 36.65], [-2.36, 8.95, 36.65], [-2.37, 8.96, 34.59], [-2.07, 6.9, 34.58], [-2.08, 6.87, 32.47], [-2.35, 8.91, 32.66], [-2.42, 8.77, 29.59], [-2.22, 6.75, 30.22], [0.23, 5.28, 40.74], [-0.06, 7.32, 40.79], [-0.06, 7.32, 38.73], [0.23, 5.29, 38.73], [0.23, 5.29, 36.65], [-0.06, 7.32, 36.65], [-0.08, 7.31, 34.62], [0.22, 5.31, 34.57], [0.26, 5.31, 32.55], [-0.08, 7.34, 32.31], [-0.36, 7.18, 30.28], [0.96, 6.05, 29.93], [2.53, 3.65, 40.74], [2.24, 5.69, 40.79], [2.25, 5.69, 38.73], [2.54, 3.66, 38.73], [2.54, 3.66, 36.65], [2.25, 5.69, 36.65], [2.27, 5.67, 34.59], [2.54, 3.65, 34.59], [2.53, 3.69, 32.36], [2.23, 5.7, 32.64], [2.39, 6.72, 28.96], [2.6, 3.7, 30.3], [4.84, 2.02, 40.74], [4.55, 4.06, 40.79], [4.56, 4.06, 38.73], [4.84, 2.02, 38.73], [4.84, 2.03, 36.65], [4.55, 4.06, 36.65], [4.55, 4.03, 34.53], [4.85, 2.03, 34.56], [4.78, 1.96, 32.33], [4.53, 4.05, 32.54], [4.33, 4.55, 29.78], [4.77, 1.66, 30.26], [7.14, 0.39, 40.74], [6.86, 2.43, 40.79], [6.86, 2.43, 38.73], [7.15, 0.39, 38.73], [7.15, 0.4, 36.65], [6.86, 2.43, 36.65], [6.86, 2.44, 34.52], [7.18, 0.42, 34.55], [7.17, 0.43, 32.42], [6.86, 2.44, 32.37], [6.6, 2.24, 30.3], [7.58, 0.58, 30.43], [8.87, 2.84, 40.74], [8.58, 4.88, 40.79], [8.59, 4.88, 38.73], [8.88, 2.84, 38.73], [8.88, 2.84, 36.65], [8.59, 4.88, 36.65], [8.56, 4.86, 34.55], [8.87, 2.84, 34.53], [8.96, 2.93, 32.37], [8.57, 4.88, 32.59], [8.05, 4.92, 29.63], [-0.92, 3.64, 30.01], [0.8, 1.21, 40.74], [0.52, 3.25, 40.79], [0.52, 3.25, 38.73], [0.81, 1.21, 38.73], [0.81, 1.21, 36.65], [0.52, 3.25, 36.65], [0.53, 3.23, 34.54], [0.82, 1.21, 34.59], [0.87, 1.19, 32.37], [0.55, 3.26, 32.55], [0.86, 4.27, 29.91], [1.0, 0.77, 30.45], [-0.35, 9.36, 40.74], [2.82, 1.62, 40.79], [2.83, 1.62, 38.73], [-0.35, 9.36, 38.73], [-0.34, 9.36, 36.65], [2.83, 1.62, 36.65], [2.83, 1.66, 34.55], [-0.34, 9.33, 34.57], [-0.35, 9.36, 32.58], [2.83, 1.61, 32.54], [2.6, 1.84, 30.0], [-0.42, 8.72, 29.26], [5.99, 8.55, 40.74], [9.16, 0.8, 40.79], [9.17, 0.8, 38.73], [5.99, 8.55, 38.73], [6.0, 8.55, 36.65], [9.17, 0.8, 36.65], [9.19, 0.85, 34.53], [5.97, 8.53, 34.58], [6.06, 8.57, 32.54], [9.23, 0.83, 32.51], [9.48, 0.6, 30.28], [6.01, 8.45, 30.17]], "relaxed_positions_A": [[2.89, 2.3, 7.21], [6.27, 4.74, 7.56], [4.39, 2.21, 7.98], [6.03, 1.92, 7.31], [2.37, 5.06, 7.99], [-0.4, 4.88, 7.92], [1.13, 3.18, 8.08], [0.95, 6.58, 8.4], [4.17, 7.96, 8.61], [7.53, 1.71, 8.3], [9.15, 1.07, 8.2], [2.61, 8.51, 8.32], [7.46, 6.0, 8.66], [4.8, 3.78, 8.74], [4.73, 6.34, 8.55], [7.62, 3.45, 8.75], [0.26, 8.62, 9.28], [1.24, 1.22, 9.29], [10.16, 0.24, 9.5], [-1.57, 4.86, 9.34], [3.47, 4.93, 9.42], [1.76, 9.61, 9.54], [6.73, 1.01, 9.76], [5.3, 8.72, 9.67], [2.34, 3.56, 10.1], [-0.52, 6.25, 10.17], [-0.54, 3.62, 10.3], [2.37, 6.26, 10.27], [-2.57, 8.49, 10.36], [4.19, 1.4, 9.77], [6.21, 6.73, 10.4], [6.19, 3.14, 10.56], [2.49, 1.82, 10.33], [-0.86, 7.96, 10.43], [4.67, 4.9, 10.98], [7.5, 4.93, 11.0], [2.14, 9.02, 11.23], [9.82, 0.8, 11.21], [0.88, 4.87, 11.51], [7.76, 0.02, 11.65], [2.6, 7.35, 11.62], [9.49, 2.49, 11.57], [4.29, 7.56, 12.03], [7.8, 2.3, 12.04], [-0.49, 8.42, 12.15], [2.28, 1.38, 12.05], [4.28, 0.58, 12.65], [-2.61, 9.16, 12.57], [7.79, 5.51, 12.63], [4.31, 4.3, 12.59], [5.27, 2.79, 12.62], [6.8, 6.98, 12.65], [0.14, 3.12, 12.85], [1.59, 6.66, 12.85], [-0.89, 5.78, 12.99], [2.62, 4.0, 12.99], [5.65, 9.19, 13.52], [6.45, 0.59, 13.52], [6.92, 2.45, 13.68], [1.73, 2.45, 13.68], [5.19, 7.34, 13.68], [0.0, 7.34, 13.68], [4.72, 5.48, 13.85], [7.38, 4.3, 13.85], [0.89, 8.89, 14.37], [0.84, 0.89, 14.37], [3.32, 1.77, 14.52], [-1.59, 8.01, 14.52], [8.51, 2.06, 14.68], [3.6, 7.72, 14.68], [-0.86, 4.28, 14.74], [2.59, 5.5, 14.74], [2.59, 9.17, 14.74], [9.51, 0.61, 14.74], [0.47, 6.26, 15.2], [1.26, 3.52, 15.2], [6.08, 7.16, 15.37], [6.02, 2.62, 15.37], [2.59, 0.0, 15.8], [6.05, 4.89, 15.8], [7.78, 7.34, 15.8], [4.32, 2.45, 15.8], [8.18, 5.67, 16.23], [3.92, 4.11, 16.23], [9.21, 0.08, 16.4], [2.9, 9.7, 16.4], [4.32, 7.95, 16.86], [7.78, 1.83, 16.86], [0.86, 3.06, 16.86], [0.86, 6.72, 16.86], [2.57, 6.26, 16.92], [-0.84, 3.52, 16.92], [4.02, 1.28, 17.09], [-2.29, 8.51, 17.09], [1.17, 1.36, 17.23], [0.56, 8.42, 17.23], [7.05, 3.83, 17.75], [5.05, 5.95, 17.75], [3.46, 4.89, 17.92], [5.19, 0.0, 17.92], [0.0, 0.0, 17.92], [-1.73, 4.89, 17.92], [-0.14, 5.95, 18.09], [1.87, 3.83, 18.09], [5.75, 8.42, 18.61], [6.35, 1.36, 18.61], [2.9, 8.51, 18.75], [9.21, 1.28, 18.75], [4.35, 3.52, 18.92], [7.75, 6.26, 18.92], [2.59, 1.83, 18.98], [-0.86, 7.95, 18.98], [6.05, 6.72, 18.98], [6.05, 3.06, 18.98], [-2.29, 9.7, 19.44], [4.02, 0.08, 19.44], [-1.26, 4.11, 19.61], [2.99, 5.67, 19.61], [4.32, 9.78, 20.04], [0.86, 4.89, 20.04], [-0.86, 2.45, 20.04], [2.59, 7.34, 20.04], [0.84, 2.62, 20.47], [0.89, 7.16, 20.47], [6.45, 3.52, 20.63], [5.65, 6.26, 20.63], [7.78, 5.5, 21.1], [4.32, 4.28, 21.1], [4.32, 0.61, 21.1], [-2.59, 9.17, 21.1], [-1.59, 7.72, 21.15], [3.32, 2.06, 21.15], [3.6, 8.01, 21.32], [8.51, 1.77, 21.32], [6.02, 0.89, 21.47], [6.08, 8.89, 21.47], [2.2, 4.3, 21.99], [-0.47, 5.48, 21.99], [0.0, 7.34, 22.15], [5.19, 7.34, 22.15], [1.73, 2.45, 22.15], [6.92, 2.45, 22.15], [1.26, 0.59, 22.32], [0.47, 9.19, 22.32], [7.82, 4.0, 22.85], [4.28, 5.79, 22.85], [6.78, 6.68, 22.98], [5.32, 3.14, 22.94], [1.59, 6.97, 23.2], [0.13, 2.81, 23.2], [2.6, 9.12, 23.17], [9.52, 0.62, 23.23], [-0.84, 4.28, 23.23], [2.57, 5.51, 23.24], [7.4, 1.38, 23.63], [4.72, 8.39, 23.71], [2.59, 2.26, 23.83], [-0.91, 7.54, 23.82], [6.06, 4.9, 24.24], [-0.91, 9.77, 24.24], [4.28, 2.49, 24.19], [-2.59, 7.33, 24.28], [4.67, 0.81, 24.56], [-3.0, 8.97, 24.79], [2.32, 4.99, 24.91], [-0.53, 4.87, 24.86], [0.91, 3.08, 25.46], [0.9, 6.67, 25.52], [4.35, 7.9, 25.36], [7.8, 1.91, 25.26], [9.44, 1.31, 25.46], [2.65, 8.42, 25.46], [7.44, 6.19, 25.57], [4.67, 3.63, 25.47], [4.69, 6.23, 25.77], [7.45, 3.57, 25.67], [0.15, 8.77, 26.19], [1.58, 0.98, 26.33], [-3.45, 9.79, 26.48], [-1.65, 4.95, 26.4], [3.42, 4.88, 26.49], [5.12, 0.05, 26.1], [6.68, 1.07, 26.32], [5.35, 8.66, 26.64], [2.57, 3.32, 26.9], [-0.71, 6.43, 27.01], [-0.57, 3.6, 27.08], [2.37, 6.14, 27.34], [-2.63, 8.5, 27.7], [4.52, 0.99, 27.54], [6.2, 6.63, 27.42], [5.89, 3.11, 27.29], [2.69, 1.71, 27.58], [-0.86, 8.09, 27.5], [4.64, 4.75, 27.99], [7.58, 4.97, 27.89], [9.63, 0.96, 28.32], [7.57, 0.11, 28.09], [9.2, 2.7, 28.42], [7.4, 2.36, 28.63], [1.98, 7.76, 40.79], [1.69, 9.8, 40.84], [1.7, 9.8, 38.78], [1.98, 7.76, 38.78], [1.99, 7.76, 36.69], [1.7, 9.8, 36.69], [5.17, 0.05, 34.6], [1.98, 7.77, 34.6], [1.91, 7.75, 32.55], [1.71, 9.78, 32.66], [4.59, 0.02, 29.21], [2.59, 8.54, 29.18], [4.29, 6.13, 40.79], [4.0, 8.17, 40.84], [4.0, 8.17, 38.78], [4.29, 6.13, 38.78], [4.29, 6.13, 36.69], [4.0, 8.17, 36.69], [4.01, 8.18, 34.57], [4.3, 6.16, 34.6], [4.16, 6.11, 32.47], [3.98, 8.19, 32.44], [4.06, 8.35, 30.46], [4.17, 6.41, 30.2], [6.59, 4.5, 40.79], [6.3, 6.54, 40.84], [6.31, 6.54, 38.78], [6.6, 4.5, 38.78], [6.6, 4.5, 36.69], [6.31, 6.54, 36.69], [6.29, 6.51, 34.55], [6.58, 4.47, 34.58], [6.55, 4.43, 32.39], [6.26, 6.53, 32.5], [6.2, 6.57, 30.58], [6.3, 4.52, 30.3], [-2.05, 6.94, 40.79], [-2.34, 8.98, 40.84], [-2.34, 8.98, 38.78], [-2.05, 6.95, 38.78], [-2.05, 6.95, 36.69], [-2.34, 8.98, 36.69], [-2.34, 8.99, 34.63], [-2.04, 6.93, 34.6], [-2.03, 6.92, 32.45], [-2.33, 8.96, 32.71], [-2.4, 8.75, 29.6], [-2.21, 6.75, 30.2], [0.25, 5.31, 40.79], [-0.04, 7.35, 40.84], [-0.03, 7.35, 38.78], [0.26, 5.32, 38.78], [0.26, 5.32, 36.69], [-0.03, 7.35, 36.69], [-0.05, 7.33, 34.68], [0.25, 5.34, 34.6], [0.29, 5.39, 32.5], [-0.06, 7.4, 32.25], [-0.35, 7.15, 30.27], [0.97, 5.99, 30.01], [2.56, 3.68, 40.79], [2.27, 5.72, 40.84], [2.27, 5.72, 38.78], [2.56, 3.69, 38.78], [2.56, 3.69, 36.69], [2.27, 5.72, 36.69], [2.28, 5.7, 34.63], [2.56, 3.68, 34.61], [2.57, 3.74, 32.37], [2.26, 5.73, 32.69], [2.39, 6.68, 29.03], [2.65, 3.69, 30.29], [4.86, 2.05, 40.79], [4.57, 4.09, 40.84], [4.58, 4.09, 38.78], [4.87, 2.06, 38.78], [4.87, 2.06, 36.69], [4.58, 4.09, 36.69], [4.57, 4.07, 34.56], [4.88, 2.06, 34.59], [4.84, 1.98, 32.36], [4.55, 4.08, 32.58], [4.35, 4.58, 29.8], [4.77, 1.63, 30.25], [7.17, 0.42, 40.79], [6.88, 2.46, 40.84], [6.89, 2.46, 38.78], [7.17, 0.42, 38.78], [7.17, 0.43, 36.69], [6.88, 2.46, 36.69], [6.89, 2.47, 34.58], [7.21, 0.46, 34.59], [7.19, 0.46, 32.43], [6.89, 2.47, 32.31], [6.61, 2.19, 30.31], [7.63, 0.57, 30.41], [8.9, 2.87, 40.79], [8.61, 4.91, 40.84], [8.61, 4.91, 38.78], [8.9, 2.87, 38.78], [8.9, 2.87, 36.69], [8.61, 4.91, 36.69], [8.6, 4.89, 34.57], [8.89, 2.87, 34.56], [8.97, 2.96, 32.36], [8.6, 4.92, 32.61], [8.05, 4.9, 29.63], [-0.92, 3.61, 29.99], [0.83, 1.24, 40.79], [0.54, 3.28, 40.84], [0.54, 3.28, 38.78], [0.83, 1.24, 38.78], [0.83, 1.24, 36.69], [0.54, 3.28, 36.69], [0.56, 3.27, 34.54], [0.85, 1.25, 34.61], [0.88, 1.21, 32.35], [0.58, 3.3, 32.52], [0.88, 4.21, 30.0], [1.04, 0.76, 30.43], [-0.32, 9.39, 40.79], [2.85, 1.65, 40.84], [2.85, 1.65, 38.78], [-0.32, 9.39, 38.78], [-0.32, 9.39, 36.69], [2.85, 1.65, 36.69], [2.84, 1.69, 34.57], [-0.32, 9.35, 34.61], [-0.32, 9.37, 32.59], [2.85, 1.64, 32.53], [2.7, 1.83, 30.06], [-0.41, 8.68, 29.24], [6.02, 8.58, 40.79], [9.19, 0.83, 40.84], [9.19, 0.83, 38.78], [6.02, 8.58, 38.78], [6.02, 8.58, 36.69], [9.19, 0.83, 36.69], [9.22, 0.88, 34.56], [6.0, 8.56, 34.61], [6.1, 8.61, 32.54], [9.26, 0.86, 32.53], [9.52, 0.59, 30.28], [6.04, 8.45, 30.17]], "largest_force_eV_per_A": 0.039}, "notes_on_the_results": {"warnings": ["Y₃Al₅O₁₂'s bare levels, and so the dipole, are those of its partly filled plane, and may be far from a real surface's. So may the line-up, where the crystals hardly bond.", "The joined cell has rearranged, moving an atom of Al in TiAlN₂ by 1.6 Å, and another search could end elsewhere.", "Alone, the slab of Y₃Al₅O₁₂ has rearranged, moving an atom of O by 2.8 Å. Its bare levels are that slab's, and the work is measured against it.", "The method joins the film to the table's slab again only where under 0.5 J/m² of work is left, so this joined cell is the search's own, and may not be the lowest. A lower one would have a higher work, and could have another line-up and dipole.", "The comparison with measurements had each search's own bare slabs and joined cell, so it doesn't test a work that is found this way."]}, "run_times": ["structure search with the learned potential PET-MAD and D3 (344 atoms): 2,242 s on 16 vCPUs (AMD EPYC).", "r²SCAN+rVV10 potentials and edges of a bulk crystal in our DFT code (80 atoms): 13 s on 16 vCPUs (AMD EPYC).", "HSE06 band edges of a bulk crystal in our DFT code (80 atoms): 28 s on 60 vCPUs (AMD EPYC).", "r²SCAN+rVV10 relaxation of a slab in our DFT code, 5 runs (144 to 344 atoms): 116 to 1,863 s each on 16 vCPUs (AMD EPYC).", "r²SCAN+rVV10 single point of a slab in our DFT code, 2 runs (344 atoms): 397 to 862 s each on 60 vCPUs (Intel Xeon).", "r²SCAN+rVV10 single point of a slab in our DFT code, 3 runs (144 to 200 atoms): 131 to 379 s each on 16 vCPUs (AMD EPYC, Intel Xeon).", "r²SCAN+rVV10 single point of the table's slab in our DFT code (200 atoms): 424 s on 16 vCPUs (Intel Xeon).", "HSE06 band edges of Y₃Al₅O₁₂, at listed points and over the zone, in our DFT code (80 atoms): 61 s on 16 vCPUs (AMD EPYC)."]}